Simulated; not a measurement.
{"material": "R-3m GeSb₂Te₄(0001) on P4₂/nmc ZrO₂(101)", "family": "junctions of semiconductors and insulators", "design": {"substrate": "ZrO2 P4_2/nmc", "film": "GeSb2Te4", "fit": 1}, "method": "One abrupt interface between two stoichiometric slabs in vacuum, at 0 K, with the film strained to the substrate. Indices are on the axes of each space group's standard setting. Each crystal was relaxed beforehand in r²SCAN+rVV10 in VASP. The learned potential PET-MAD ranked its faces and endings, and with D3 chose the arrangement, and but for magnetic metals and some other magnets set the film's thinning and inner displacements and each slab's far face, which DFT holds as they are. r²SCAN+rVV10 in our DFT code (PAW, 480 eV, dipole correction) relaxed up to 6 Å on each side of the interface, and the same atoms of each slab alone, for up to three pairs of endings. The values are those of the pair with the highest work of separation less the cost of its two cuts, which is the potential's less what the bare slabs gain in DFT. Band edges are those of the unstrained bulk crystals in HSE06, plus any spin–orbit shift, lined up by the atoms' potentials in each slab's middle, and followed to the interface along any field there. The spin–orbit shifts of GeSb₂Te₄ are HSE06's own, on that build. They're how far the whole zone's edges move, against the mean potential, when the coupling is turned on. The spin–orbit shifts of ZrO₂ are from r²SCAN in VASP.", "check_against_measurements": {"summary": "The valence offsets were compared with published measurements on 103 pairs, whatever face was measured, and the conduction offsets on 40, many of them derived from measured gaps. They were 0.91 and 0.93 eV off (root mean square). Half of the valence offsets were within 0.38 eV, but 19 missed by over 1 eV, and the worst by 3.9 eV. Sorted afterwards, those with a face that is said to be made neutral by a partly filled plane, or with a warning of a field, did no better than predicting no change, and those with a gap of over 6 eV were about 1.2 eV off. The work and the dipole are unchecked. About a fifth of the library was added after this comparison: most of its magnets, ordered alloys and semimetals, every crystal of over 24 atoms, and those with Pr, Nd or a noble gas.", "properties": {"valence offset": {"bar": "missed, with a mean error in a change of 0.92 eV, against a bar of 0.35 and 1.76 for predicting no change", "least_change_taken_as_resolved": "0.95 eV"}, "conduction offset": {"bar": "missed, with a mean error in a change of 0.70 eV, against a bar of 0.35 and 1.42 for predicting no change", "least_change_taken_as_resolved": "0.95 eV"}}}, "known_limit": "Our DFT code often warns that a k-mesh, which is shifted off Γ, lacks the crystal's symmetry. For 107 bulk crystals with that warning, the HSE06 gaps were within 0.1 eV of VASP's. Its effect on the slabs is untested.", "warnings": ["GeSb₂Te₄ is a small ordered cell, which stands for a crystal whose mixed atoms are usually disordered. Its gap and band edges may differ from a random one's by a few tenths of an eV.", "Nothing tests how far the two crystals would react in time, or whether this interface could be grown. Other faces, endings or oxygen contents can give very different values."], "caution": "Some of these results are doubtful; see the notes after them.", "substrate": {"formula": "ZrO2", "space_group": "P4_2/nmc", "lattice_lengths_A": [3.596, 3.596, 5.201], "face": "(101)", "cells_in_the_ending": 1, "outer_planes_before_relaxing": "O₂, Zr₂ at 0.9 Å, O₂ at 1.6 Å, O₂ at 3.1 Å", "on_the_relaxed_bare_face": "each element's outermost atom lies at a depth of 0.0 Å for O and 0.8 Å for Zr", "hse06_gap_eV": 5.69, "r2scan_rvv10_gap_without_spin_orbit_coupling_eV": 4.58, "spin_orbit_coupling_included": true, "bare_ionisation_energy_eV": 8.26, "bare_electron_affinity_eV": 2.57}, "film": {"formula": "GeSb2Te4", "space_group": "R-3m", "lattice_lengths_A": [4.26, 4.26, 41.25], "face": "(0001)", "cells_in_the_ending": 1, "outer_planes_before_relaxing": "Te, Sb at 1.7 Å", "on_the_relaxed_bare_face": "each element's outermost atom lies at a depth of 0.0 Å for Te, 1.7 Å for Sb and 5.5 Å for Ge", "note": "The lattice lengths are the unstrained crystal's, and the bare levels the strained film's.", "hse06_gap_eV": 0.12, "r2scan_rvv10_gap_without_spin_orbit_coupling_eV": 0.31, "spin_orbit_coupling_included": true, "bare_ionisation_energy_eV": 4.48, "bare_electron_affinity_eV": 4.36}, "fit": "3 cells of GeSb₂Te₄(0001) on 2 of ZrO₂(101), with [1-100] along [010], in 45.5 Å² and 126 atoms; the film is strained by −1.0% and −2.5% in the plane and +1.9% along its normal", "values": {"valence_offset_eV": 3.59, "conduction_offset_eV": -1.98, "work_of_separation_J_per_m2": 0.33, "shortest_distance_across_A": 3.22, "interface_dipole_eV": -0.2, "alignment": "straddling (type I), with the lower conduction edge in GeSb₂Te₄ and the higher valence edge in GeSb₂Te₄"}, "standard_errors": {}, "definitions": {"valence_offset_eV": "The film's valence edge less the substrate's.", "conduction_offset_eV": "The film's conduction edge less the substrate's.", "work_of_separation_J_per_m2": "The energy to part the interface into two relaxed slabs, with the film still strained.", "shortest_distance_across_A": "The shortest distance between an atom of the substrate and one of the film.", "interface_dipole_eV": "How far joining raises the film's levels against the substrate's, from where a common vacuum level puts them."}, "search": ["the learned potential PET-MAD, with D3's dispersion, relaxed 32 placings, and has a work of separation of 0.34 J/m² for this one", "ZrO₂ ends, before relaxing and in one cell of its face, in O₂, Zr₂ at 0.9 Å, O₂ at 1.6 Å, O₂ at 3.1 Å", "GeSb₂Te₄ ends, before relaxing and in one cell of its face, in Te, Sb at 1.7 Å"], "other_endings": [], "bonding": "shortest distance across 3.22 Å (Te–O, the film's atom first); contacts within 1.17 times their covalent radii and 0.7 Å of both atoms' shortest: none", "structure": {"cell_A": [[-7.192, 0.0, 0.0], [-3.596, -6.323, 0.0], [0.0, 0.0, 60.48]], "symbols": "O O Zr Zr O O O O Zr Zr O O O O Zr Zr O O O O Zr Zr O O O O Zr Zr O O O O Zr Zr O O O O Zr Zr O O O O Zr Zr O O O O Zr Zr O O O O Zr Zr O O O O Zr Zr O O O O Zr Zr O O O O Zr Zr O O O O Zr Zr O O Te Sb Te Ge Te Sb Te Te Sb Te Ge Te Sb Te Te Sb Te Ge Te Sb Te Te Sb Te Ge Te Sb Te Te Sb Te Ge Te Sb Te Te Sb Te Ge Te Sb Te", "substrate_atoms": 84, "positions_from_the_learned_potential_A": [[-5.41, -0.57, 6.65], [-7.19, -4.06, 6.86], [-7.17, -1.75, 7.6], [-5.4, -5.01, 7.48], [-5.39, -2.62, 8.17], [-7.2, -6.21, 8.43], [-5.4, -4.79, 9.56], [-7.19, -2.03, 9.83], [-7.19, -6.03, 10.48], [-5.39, -2.91, 10.42], [-5.39, -0.58, 11.05], [-7.19, -4.15, 11.33], [-5.39, -2.71, 12.51], [-7.19, -6.3, 12.81], [-7.19, -4.0, 13.4], [-5.39, -0.83, 13.4], [-5.39, -4.85, 13.99], [-7.19, -2.12, 14.29], [-5.39, -0.67, 15.47], [-7.19, -4.26, 15.77], [-7.19, -1.95, 16.36], [-5.39, -5.11, 16.36], [-5.39, -2.81, 16.95], [-7.19, -0.07, 17.24], [-5.39, -4.95, 18.43], [-7.19, -2.21, 18.72], [-7.19, -6.23, 19.32], [-5.39, -3.07, 19.32], [-5.39, -0.76, 19.91], [-7.19, -4.35, 20.2], [-5.4, -2.92, 21.39], [-7.16, -0.12, 21.68], [-7.13, -4.16, 22.27], [-5.38, -1.04, 22.26], [-5.37, -5.06, 22.88], [-7.21, -2.27, 23.11], [-5.54, -0.79, 24.33], [-7.1, -4.35, 24.59], [-7.18, -2.07, 25.21], [-5.33, -5.44, 25.16], [-5.38, -2.87, 25.94], [-0.33, -0.31, 26.2], [-1.82, -0.57, 6.65], [-3.59, -4.06, 6.86], [-3.58, -1.75, 7.6], [-8.99, -5.01, 7.48], [-1.79, -2.62, 8.17], [-3.6, -6.21, 8.43], [-8.99, -4.79, 9.56], [-3.59, -2.03, 9.83], [-3.59, -6.03, 10.48], [-1.8, -2.91, 10.42], [-1.8, -0.58, 11.05], [-3.6, -4.15, 11.33], [-1.8, -2.71, 12.51], [-3.6, -6.3, 12.81], [-3.6, -4.0, 13.4], [-1.8, -0.83, 13.4], [-8.99, -4.85, 13.99], [-3.6, -2.12, 14.29], [-1.8, -0.67, 15.47], [-3.6, -4.26, 15.77], [-3.6, -1.95, 16.36], [-8.99, -5.11, 16.36], [-1.8, -2.81, 16.95], [-3.6, -0.07, 17.24], [-8.99, -4.95, 18.43], [-3.6, -2.21, 18.72], [-3.6, -6.23, 19.32], [-1.8, -3.07, 19.32], [-1.8, -0.76, 19.91], [-3.6, -4.35, 20.2], [-1.85, -2.91, 21.39], [-3.6, -0.17, 21.69], [-3.57, -4.18, 22.29], [-1.76, -1.02, 22.2], [-8.93, -4.98, 22.93], [-3.72, -2.31, 23.2], [-1.85, -0.91, 24.25], [-3.59, -4.51, 24.62], [-3.63, -2.09, 25.24], [-8.84, -5.2, 25.1], [-1.81, -3.06, 25.81], [-3.64, -0.15, 26.02], [-3.25, -4.27, 53.83], [-5.66, -0.05, 52.1], [-0.88, -0.05, 50.06], [-3.29, -4.27, 48.37], [-5.7, -0.05, 46.65], [-8.1, -4.27, 44.61], [-3.31, -4.27, 42.88], [-5.67, -0.05, 39.85], [-0.89, -0.05, 38.12], [-3.29, -4.27, 36.07], [-5.69, -0.05, 34.35], [-8.1, -4.24, 32.67], [-3.32, -4.28, 30.61], [-5.69, -0.03, 28.88], [-6.85, -2.16, 53.83], [-5.66, -4.27, 52.1], [-8.07, -4.26, 50.06], [-6.89, -2.16, 48.37], [-5.7, -4.27, 46.65], [-4.5, -2.16, 44.61], [-6.91, -2.16, 42.88], [-5.67, -4.27, 39.85], [-8.08, -4.27, 38.12], [-6.88, -2.16, 36.07], [-5.69, -4.27, 34.35], [-4.52, -2.17, 32.69], [-6.92, -2.15, 30.63], [-5.74, -4.31, 28.89], [-3.25, -0.05, 53.83], [-2.07, -2.16, 52.1], [-4.48, -2.16, 50.06], [-3.29, -0.05, 48.37], [-2.1, -2.16, 46.65], [-0.9, -0.05, 44.61], [-3.31, -0.05, 42.88], [-2.08, -2.16, 39.85], [-4.48, -2.16, 38.12], [-3.29, -0.05, 36.07], [-2.09, -2.16, 34.35], [-0.89, -0.07, 32.69], [-3.33, -0.04, 30.6], [-2.17, -2.14, 28.93]], "relaxed_positions_A": [[-5.41, -0.57, 6.65], [-7.19, -4.06, 6.86], [-7.17, -1.75, 7.6], [-5.4, -5.01, 7.48], [-5.39, -2.62, 8.17], [-7.2, -6.21, 8.43], [-5.4, -4.79, 9.56], [-7.19, -2.03, 9.83], [-7.19, -6.03, 10.48], [-5.39, -2.91, 10.42], [-5.39, -0.58, 11.05], [-7.19, -4.15, 11.33], [-5.39, -2.71, 12.51], [-7.19, -6.3, 12.81], [-7.19, -4.0, 13.4], [-5.39, -0.83, 13.4], [-5.39, -4.85, 13.99], [-7.19, -2.12, 14.29], [-5.39, -0.67, 15.47], [-7.19, -4.26, 15.77], [-7.19, -1.95, 16.36], [-5.39, -5.11, 16.36], [-5.39, -2.81, 16.95], [-7.19, -0.07, 17.24], [-5.39, -4.95, 18.43], [-7.19, -2.21, 18.72], [-7.19, -6.23, 19.32], [-5.39, -3.07, 19.32], [-5.39, -0.76, 19.91], [-7.19, -4.35, 20.2], [-5.4, -2.91, 21.39], [-7.17, -0.14, 21.67], [-7.14, -4.16, 22.28], [-5.39, -1.03, 22.27], [-5.38, -5.07, 22.87], [-7.2, -2.27, 23.12], [-5.49, -0.81, 24.33], [-7.12, -4.38, 24.56], [-7.19, -2.06, 25.21], [-5.33, -5.4, 25.18], [-5.38, -2.94, 25.86], [-0.26, -0.27, 26.15], [-1.82, -0.57, 6.65], [-3.59, -4.06, 6.86], [-3.58, -1.75, 7.6], [-8.99, -5.01, 7.48], [-1.79, -2.62, 8.17], [-3.6, -6.21, 8.43], [-8.99, -4.79, 9.56], [-3.59, -2.03, 9.83], [-3.59, -6.03, 10.48], [-1.8, -2.91, 10.42], [-1.8, -0.58, 11.05], [-3.6, -4.15, 11.33], [-1.8, -2.71, 12.51], [-3.6, -6.3, 12.81], [-3.6, -4.0, 13.4], [-1.8, -0.83, 13.4], [-8.99, -4.85, 13.99], [-3.6, -2.12, 14.29], [-1.8, -0.67, 15.47], [-3.6, -4.26, 15.77], [-3.6, -1.95, 16.36], [-8.99, -5.11, 16.36], [-1.8, -2.81, 16.95], [-3.6, -0.07, 17.24], [-8.99, -4.95, 18.43], [-3.6, -2.21, 18.72], [-3.6, -6.23, 19.32], [-1.8, -3.07, 19.32], [-1.8, -0.76, 19.91], [-3.6, -4.35, 20.2], [-1.83, -2.91, 21.39], [-3.6, -0.17, 21.67], [-3.58, -4.17, 22.3], [-1.78, -1.02, 22.22], [-8.94, -5.02, 22.91], [-3.67, -2.29, 23.18], [-1.83, -0.89, 24.27], [-3.58, -4.5, 24.58], [-3.62, -2.07, 25.24], [-8.86, -5.22, 25.12], [-1.8, -3.06, 25.8], [-3.63, -0.16, 26.02], [-3.28, -4.24, 53.82], [-5.69, -0.03, 52.09], [-0.91, -0.02, 50.04], [-3.32, -4.24, 48.36], [-5.73, -0.03, 46.64], [-8.12, -4.24, 44.59], [-3.34, -4.24, 42.86], [-5.7, -0.03, 39.84], [-0.92, -0.03, 38.1], [-3.31, -4.24, 36.06], [-5.72, -0.03, 34.34], [-8.14, -4.22, 32.63], [-3.35, -4.24, 30.59], [-5.73, 0.01, 28.86], [-6.88, -2.13, 53.82], [-5.69, -4.24, 52.09], [-8.1, -4.24, 50.04], [-6.92, -2.14, 48.36], [-5.73, -4.24, 46.64], [-4.53, -2.13, 44.59], [-6.93, -2.14, 42.86], [-5.7, -4.24, 39.84], [-8.11, -4.24, 38.1], [-6.91, -2.13, 36.06], [-5.72, -4.24, 34.34], [-4.55, -2.14, 32.65], [-6.96, -2.12, 30.63], [-5.77, -4.29, 28.85], [-3.28, -0.03, 53.82], [-2.09, -2.14, 52.09], [-4.51, -2.13, 50.04], [-3.32, -0.03, 48.36], [-2.13, -2.14, 46.64], [-0.93, -0.03, 44.59], [-3.34, -0.03, 42.86], [-2.11, -2.13, 39.84], [-4.51, -2.14, 38.1], [-3.31, -0.03, 36.06], [-2.12, -2.14, 34.34], [-0.92, -0.04, 32.64], [-3.37, -0.02, 30.58], [-2.2, -2.11, 28.9]], "largest_force_eV_per_A": 0.063}, "notes_on_the_results": {"warnings": ["Spin–orbit coupling may close or invert GeSb₂Te₄'s gap, so its edges may be out by a few tenths of an eV.", "The comparison with measurements had no search of the whole zone, and took every spin–orbit shift from r²SCAN, so it doesn't test how the edges of GeSb₂Te₄ are found here."]}, "run_times": ["structure search with the learned potential PET-MAD and D3 (126 atoms): 327 s on 16 vCPUs (AMD EPYC).", "r²SCAN+rVV10 potentials and edges of a bulk crystal in our DFT code, 2 runs (6 to 7 atoms): 4 to 18 s each on 16 vCPUs (AMD EPYC, Intel Xeon).", "HSE06 band edges of a bulk crystal in our DFT code, 2 runs (6 to 7 atoms): 6 to 31 s each on 16 vCPUs (AMD EPYC).", "r²SCAN+rVV10 relaxation of a slab in our DFT code, 3 runs (42 to 126 atoms): 52 to 1,304 s each on 16 vCPUs (AMD EPYC).", "r²SCAN+rVV10 single point of a slab in our DFT code, 3 runs (42 to 126 atoms): 29 to 276 s each on 16 vCPUs (AMD EPYC).", "HSE06 band edges of ZrO₂, at listed points and over the zone, in our DFT code (6 atoms): 6 s on 16 vCPUs (Intel Xeon).", "HSE06 band edges of GeSb₂Te₄, at listed points and over the zone, in our DFT code (7 atoms): 35 s on 16 vCPUs (Intel Xeon).", "HSE06 band edges of GeSb₂Te₄ over the zone, without and with spin–orbit coupling, each started from r²SCAN, in our DFT code (7 atoms): 131 s on 16 vCPUs (Intel Xeon)."]}